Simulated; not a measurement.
{"formula": "AgIrCl6", "space_group": "C2", "property": "magnetic ground state among collinear orders", "method": {"name": "r²SCAN+rVV10", "program": "dft", "known_error": "On insulators without a U in our tests, it told rightly whether a magnet has a net moment or is an antiferromagnet in 124 of 135, missed measured ordered moments by 0.4 μB on average, and gave an order to 9 of 22 that really have none. Its competing phases and elements may have used any of our builds. Put on one zero, their energies agreed within 0.13 meV per atom in nine of ten, but about one magnetic run in fifty ended in another state."}, "notes": ["The moments are spins alone, and a site's is that within a sphere whose radius is about 0.4 of its atom's shortest bond. That holds only a third to three quarters of a 4d or 5d ion's spin.", "A label such as Cl1 counts that element's sites, in the structure's order.", "The values with spin–orbit coupling rest on a further run, with no atom moved and the spins started along c. All the others leave it out.", "Without a U, the gap in r²SCAN+rVV10 of a compound with moments on an open d shell can be several times too narrow.", "With spin–orbit coupling a gap in r²SCAN+rVV10 is usually too narrow, so it needn't be nearer the real one than the gap without.", "The magnetic orders were compared without spin–orbit coupling, which is strong on Ir, and can change which is lowest."], "caution": "Some of these results are doubtful; see the notes after them.", "structure": {"cell": {"a": 6.274, "b": 10.861, "c": 5.925, "beta": 110.98}, "sites": [["Ag", "2a", 0, 0, 0], ["Ir", "2a", 0, 0.3326, 0], ["Cl", "4c", 0.2328, 0.1819, 0.2438], ["Cl", "4c", 0.2253, 0.3308, 0.7645], ["Cl", "4c", 0.229, 0.4848, 0.2421]], "relaxed_in": "r²SCAN+rVV10", "starting_structure": "a guess, made by putting other elements into another crystal's structure, and relaxing or resizing it with learned potentials"}, "values": {"magnetic_order": "antiferromagnetic", "kind_of_order_is_decided_in_this_method": true, "net_moment_μB_per_formula_unit": 0.0, "site_moments_μB": {"Ag": [0.35, -0.35], "Ir": [0.47, -0.47], "Cl1": [0.11, -0.11], "Cl2": [0.11, -0.11], "Cl3": [0.12, -0.12]}, "with_spin_orbit": {"sizes_of_spin_moments_μB": {"Ag": 0.33, "Ir": 0.4}}, "without_it_on_the_same_k_points": {"sizes_of_spin_moments_μB": {"Ag": 0.35, "Ir": 0.47}}, "list_of_orders": [{"order": "the ground state's order (spins opposed in none of the Ag–Ir pairs at 3.62 Å, all of the Ag–Ag pairs at 5.93 Å and all of the Ag–Ir pairs at 5.95 Å)", "energy_meV_per_magnetic_atom": -10.4}, {"order": "parallel spins", "energy_meV_per_magnetic_atom": 0}, {"order": "spins opposed in 1/3 of the Ag–Ir pairs at 3.62 Å, none of the Ag–Ag pairs at 5.93 Å and half of the Ag–Ir pairs at 5.95 Å (0.2 μB on Ir)", "energy_meV_per_magnetic_atom": 6.7}]}, "ground_state": {"method": "r²SCAN+rVV10", "program": "dft", "energy_above_hull_meV_per_atom": 0}, "notes_on_the_results": {"notes": ["By their coarse meshes of k-points, the list's energies can be several meV off.", "Spins are parallel out to 3.62 Å, and opposed in all of the Ag–Ir pairs at 5.91 Å and in all of the Ag–Ag pairs at 5.92 Å. The spins form alternating (001) layers, 5.5 Å apart.", "This is the lowest state found from 13 collinear starts. The list's distances and energies, per Ag or Ir atom, are from rougher runs with fewer k-points, on the structure relaxed from parallel spins. With the two compared states relaxed and with the full k-points, this state lies 11.0 meV per Ag or Ir atom below parallel spins. The list leaves out further states, from +7.7 up."]}}